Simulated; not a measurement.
{"material": "P6₃/mmc Ti₂InN(10-10) on P4₂/mnm MgF₂(100)", "family": "metals on semiconductors and insulators", "design": {"substrate": "MgF2", "film": "Ti2InN", "fit": 1}, "method": "One abrupt interface between two stoichiometric slabs in vacuum, at 0 K, with the film strained to the substrate. Each crystal was relaxed beforehand in r²SCAN+rVV10 in VASP. The learned potential PET-MAD ranked its faces and endings, and with D3 chose the arrangement, and but for a ferromagnet set the film's thinning and inner displacements and each slab's far face, which DFT holds as they are. r²SCAN+rVV10 in our DFT code (PAW, 480 eV, dipole correction) relaxed up to 6 Å on each side of the interface, and the same atoms of each slab alone, for up to three pairs of endings. The values are those of the pair with the highest work of separation less what its two cuts cost in the potential. Band edges are those of the unstrained bulk crystals in HSE06, plus any spin–orbit shift from r²SCAN in VASP, lined up by the atoms' potentials in each slab's middle, and followed to the interface along any field there.", "check_against_measurements": {"summary": "The barriers were compared with published measurements on 249 pairs, whatever face was measured and with a pair's two barriers related by its measured gap, and were 0.45 eV off for electrons and 0.53 for holes (root mean square), with the largest misses on wide gaps. Their differences between two substrates under one metal beat predicting none, though for electrons only narrowly without the gaps of over 5 eV, but those between two metals on one substrate didn't: they were 0.44 eV off against 0.38, though 70% of those measured at 0.2 eV or more had the right sign. The works were compared with those of 62 pairs, mostly from liquid drops on ceramics or glass and then raised by 28% (the median by which the solid metals' calculated surface energies exceed their liquids' measured surface tensions), and were 0.76 J/m² too high on average, most of all on nitrides, SiC and diamond, and their differences were worse than predicting none (1.04 against 0.54 J/m²). The dipole is unchecked. Where two metals' barriers were calculated to differ by 0.65 eV or more, the measured difference was typically a third of that, so a ranking of metals is the calculation's, and may not hold in real contacts. The 25 electron barriers that were calculated at 0.6 eV or less, with 1.5 eV or more for holes, were 0.5 eV too low on average. About a fifth of the library was added after this comparison: most of its magnets, ordered alloys and semimetals, every crystal of over 24 atoms, and those with Pr, Nd or a noble gas. Eleven electron barriers with those metals, seven of them Cr's, were then 0.77 eV off, or 0.43 without Cr on BN, which was 2.2 eV too low. Three more were stopped unfinished.", "properties": {"electron barrier": {"bar": "missed, with an error in a change of substrate of 0.63 eV, against a bar of 0.40 and 1.31 for predicting no change", "least_change_taken_as_resolved": "0.65 eV"}, "hole barrier": {"bar": "missed, with an error in a change of substrate of 0.80 eV, against a bar of 0.40 and 1.71 for predicting no change", "least_change_taken_as_resolved": "0.8 eV"}}, "failed": {"a barrier's change between two metals on one substrate": "an error of 0.44 eV, against a bar of 0.40 and 0.38 for predicting no change", "work of separation": "an error in a change of 1.04 J/m², against a bar of 0.45 and 0.54 for predicting no change"}}, "known_limit": "Against measurements of liquid metals on crystals with a gap, this method's works of separation did worse than predicting no change. They are those of ideal, clean faces, and can be many times the measured ones, above all on diamond, SiC and nitrides.", "warnings": ["Nothing tests whether the two crystals would react, or whether this interface could be grown. Other faces, endings or oxygen contents can give very different values."], "caution": "Some of these results are doubtful; see the notes after them.", "substrate": {"formula": "MgF2", "space_group": "P4_2/mnm", "lattice_lengths_A": [4.586, 4.586, 3.027], "face": "(100)", "cells_in_the_ending": 1, "outer_planes_before_relaxing": "F, Mg at 0.9 Å, F at 1.8 Å, F at 2.3 Å", "hse06_gap_eV": 9.63, "spin_orbit_coupling_included": false, "bare_ionisation_energy_eV": 11.62, "bare_electron_affinity_eV": 1.98}, "film": {"formula": "Ti2InN", "space_group": "P6_3/mmc", "lattice_lengths_A": [3.065, 3.065, 13.999], "face": "(10-10)", "cells_in_the_ending": 1, "outer_planes_before_relaxing": "In, Ti₂ at 0.9 Å, N₂ at 1.8 Å, Ti₂In at 2.7 Å", "bare_work_function_eV": 3.95}, "fit": "1 cell of Ti₂InN(10-10) on 3 of MgF₂(100), with [1-210] along [001], in 41.6 Å² and 112 atoms; the film is strained by −1.2% and −1.7% in the plane and +1.7% along its normal", "values": {"electron_barrier_eV": 2.13, "hole_barrier_eV": 7.51, "work_of_separation_J_per_m2": 0.75, "shortest_distance_across_A": 2.05, "interface_dipole_eV": -0.16}, "standard_errors": {}, "definitions": {"electron_barrier_eV": "The substrate's conduction edge less the Fermi level.", "hole_barrier_eV": "The Fermi level less the substrate's valence edge.", "work_of_separation_J_per_m2": "The energy to part the interface into two relaxed slabs, with the film still strained.", "shortest_distance_across_A": "The shortest distance between an atom of the substrate and one of the film.", "interface_dipole_eV": "How far joining raises the film's levels against the substrate's, from where a common vacuum level puts them."}, "search": ["the learned potential PET-MAD, with D3's dispersion, relaxed 32 placings, and has a work of separation of 0.94 J/m² for this one", "MgF₂ ends, before relaxing and in one cell of its face, in F, Mg at 0.9 Å, F at 1.8 Å, F at 2.3 Å", "Ti₂InN ends, before relaxing and in one cell of its face, in In, Ti₂ at 0.9 Å, N₂ at 1.8 Å, Ti₂In at 2.7 Å"], "other_endings": [], "bonding": "shortest distance across 2.05 Å (Ti–F, the film's atom first); contacts within 1.17 times their covalent radii and 0.7 Å of both atoms' shortest: Ti–F 4.8 per nm² at 2.05–2.13 Å, In–Mg 4.8 per nm² at 3.03–3.14 Å", "structure": {"cell_A": [[3.027, 0.0, 0.0], [0.0, 13.759, 0.0], [0.0, 0.0, 48.0]], "symbols": "F Mg F F Mg F F Mg F F Mg F F Mg F F Mg F F Mg F F Mg F F Mg F F Mg F F Mg F F Mg F F Mg F F Mg F F Mg F F Mg F F Mg F F Mg F F Mg F F Mg F F Mg F F Mg F F Mg F F Mg F In Ti Ti N N Ti Ti In Ti Ti In N N Ti Ti In Ti Ti In N N Ti Ti In Ti Ti In N N Ti Ti In Ti Ti In N N Ti Ti In", "substrate_atoms": 72, "positions_from_the_learned_potential_A": [[3.03, 1.64, 7.23], [1.51, 2.24, 8.22], [3.03, 3.31, 9.06], [1.51, 0.95, 9.68], [3.03, 0.0, 10.55], [1.51, 3.66, 11.44], [0.0, 1.37, 11.96], [1.51, 2.29, 12.86], [0.0, 3.2, 13.77], [1.51, 0.9, 14.25], [0.0, 0.0, 15.16], [1.51, 3.68, 16.06], [0.0, 1.39, 16.55], [1.51, 2.29, 17.45], [0.0, 3.2, 18.36], [1.51, 0.9, 18.84], [0.0, 0.0, 19.74], [1.51, 3.74, 20.72], [3.03, 1.47, 21.05], [1.51, 2.29, 21.98], [3.03, 3.03, 23.11], [1.52, 0.72, 23.13], [0.0, 0.2, 24.28], [1.51, 4.04, 25.53], [3.03, 6.22, 7.23], [1.51, 6.82, 8.22], [3.03, 7.89, 9.06], [1.51, 5.54, 9.68], [3.03, 4.59, 10.55], [1.51, 8.25, 11.44], [0.0, 5.96, 11.96], [1.51, 6.88, 12.86], [0.0, 7.78, 13.77], [1.51, 5.49, 14.25], [0.0, 4.59, 15.16], [1.51, 8.27, 16.06], [0.0, 5.97, 16.55], [1.51, 6.88, 17.45], [0.0, 7.78, 18.36], [1.51, 5.49, 18.84], [0.0, 4.59, 19.74], [1.51, 8.28, 20.71], [3.03, 5.96, 21.15], [1.51, 6.84, 22.05], [3.03, 7.7, 23.02], [1.51, 5.45, 23.49], [0.0, 4.48, 24.44], [1.52, 8.21, 25.37], [3.03, 10.81, 7.23], [1.51, 11.41, 8.22], [3.03, 12.48, 9.06], [1.51, 10.13, 9.68], [3.03, 9.18, 10.55], [1.51, 12.83, 11.44], [0.0, 10.55, 11.96], [1.51, 11.47, 12.86], [0.0, 12.37, 13.77], [1.51, 10.08, 14.25], [0.0, 9.17, 15.16], [1.51, 12.85, 16.06], [0.0, 10.56, 16.55], [1.51, 11.47, 17.45], [0.0, 12.37, 18.36], [1.51, 10.08, 18.84], [0.0, 9.17, 19.74], [1.51, 12.88, 20.72], [0.0, 10.58, 21.17], [1.51, 11.47, 22.08], [0.0, 12.31, 23.12], [1.51, 10.0, 23.45], [3.03, 9.1, 24.35], [1.52, 0.89, 25.49], [0.01, 4.54, 40.77], [1.52, 6.89, 39.52], [1.51, 2.19, 39.52], [0.0, 1.07, 38.83], [0.0, 8.01, 38.83], [1.52, 9.02, 37.87], [1.52, 0.06, 37.87], [1.52, 4.54, 37.96], [0.0, 6.88, 36.97], [0.0, 2.2, 36.97], [0.01, 11.42, 37.3], [1.52, 1.08, 36.09], [1.52, 8.01, 36.09], [0.0, 9.11, 35.21], [0.0, 13.73, 35.21], [0.0, 4.54, 35.26], [1.52, 6.9, 34.35], [1.51, 2.19, 34.35], [1.52, 11.42, 34.34], [0.0, 1.1, 33.45], [0.0, 7.98, 33.45], [1.51, 9.06, 32.54], [1.52, 0.02, 32.55], [1.52, 4.54, 32.55], [0.0, 6.85, 31.69], [0.0, 2.23, 31.69], [0.0, 11.42, 31.67], [1.52, 1.13, 30.81], [1.52, 7.96, 30.8], [0.0, 9.1, 29.93], [0.01, 13.74, 29.95], [0.0, 4.55, 29.57], [1.52, 6.96, 29.02], [1.52, 2.13, 29.02], [1.52, 11.41, 28.96], [0.01, 1.09, 28.12], [0.0, 7.97, 28.09], [1.51, 9.05, 27.3], [1.52, 0.02, 27.34], [0.0, 11.44, 26.31]], "relaxed_positions_A": [[3.03, 1.64, 7.23], [1.51, 2.24, 8.22], [3.03, 3.31, 9.06], [1.51, 0.95, 9.68], [3.03, 0.0, 10.55], [1.51, 3.66, 11.44], [0.0, 1.37, 11.96], [1.51, 2.29, 12.86], [0.0, 3.2, 13.77], [1.51, 0.9, 14.25], [0.0, 0.0, 15.16], [1.51, 3.68, 16.06], [0.0, 1.39, 16.55], [1.51, 2.29, 17.45], [0.0, 3.2, 18.36], [1.51, 0.9, 18.84], [0.0, 0.0, 19.74], [1.51, 3.73, 20.7], [3.03, 1.48, 21.03], [1.51, 2.28, 21.99], [3.03, 3.05, 23.07], [1.51, 0.72, 23.15], [0.0, 0.19, 24.34], [1.51, 4.03, 25.48], [3.03, 6.22, 7.23], [1.51, 6.82, 8.22], [3.03, 7.89, 9.06], [1.51, 5.54, 9.68], [3.03, 4.59, 10.55], [1.51, 8.25, 11.44], [0.0, 5.96, 11.96], [1.51, 6.88, 12.86], [0.0, 7.78, 13.77], [1.51, 5.49, 14.25], [0.0, 4.59, 15.16], [1.51, 8.27, 16.06], [0.0, 5.97, 16.55], [1.51, 6.88, 17.45], [0.0, 7.78, 18.36], [1.51, 5.49, 18.84], [0.0, 4.59, 19.74], [1.51, 8.26, 20.67], [3.03, 5.97, 21.14], [1.51, 6.85, 22.06], [3.03, 7.71, 23.0], [1.51, 5.45, 23.46], [0.0, 4.48, 24.43], [1.51, 8.19, 25.34], [3.03, 10.81, 7.23], [1.51, 11.41, 8.22], [3.03, 12.48, 9.06], [1.51, 10.13, 9.68], [3.03, 9.18, 10.55], [1.51, 12.83, 11.44], [0.0, 10.55, 11.96], [1.51, 11.47, 12.86], [0.0, 12.37, 13.77], [1.51, 10.08, 14.25], [0.0, 9.17, 15.16], [1.51, 12.85, 16.06], [0.0, 10.56, 16.55], [1.51, 11.47, 17.45], [0.0, 12.37, 18.36], [1.51, 10.08, 18.84], [0.0, 9.17, 19.74], [1.51, 12.87, 20.69], [0.0, 10.58, 21.16], [1.51, 11.47, 22.11], [0.0, 12.32, 23.09], [1.51, 9.98, 23.43], [3.03, 9.09, 24.38], [1.51, 0.96, 25.48], [0.01, 4.55, 40.75], [1.52, 6.9, 39.51], [1.51, 2.2, 39.51], [0.0, 1.08, 38.81], [0.0, 8.02, 38.82], [1.52, 9.03, 37.85], [1.52, 0.07, 37.85], [1.52, 4.55, 37.94], [0.0, 6.89, 36.96], [-0.0, 2.21, 36.96], [0.01, 11.43, 37.29], [1.51, 1.09, 36.07], [1.52, 8.02, 36.07], [0.0, 9.12, 35.19], [0.0, 13.74, 35.19], [0.0, 4.55, 35.24], [1.52, 6.91, 34.34], [1.51, 2.19, 34.34], [1.52, 11.43, 34.33], [0.0, 1.11, 33.43], [0.0, 7.99, 33.43], [1.51, 9.07, 32.53], [1.52, 0.03, 32.53], [1.52, 4.55, 32.54], [0.0, 6.87, 31.66], [0.0, 2.24, 31.67], [0.0, 11.43, 31.65], [1.52, 1.13, 30.78], [1.51, 7.98, 30.77], [0.0, 9.1, 29.9], [0.0, 13.76, 29.92], [0.0, 4.56, 29.67], [1.52, 6.95, 28.98], [1.52, 2.17, 29.0], [1.52, 11.43, 28.95], [0.0, 1.15, 28.1], [0.0, 7.95, 28.05], [1.52, 9.07, 27.28], [1.52, 0.04, 27.32], [0.0, 11.46, 26.26]], "largest_force_eV_per_A": 0.055}, "notes_on_the_results": {"warnings": ["The interface has rearranged, moving an atom of F in MgF₂ by 1.9 Å. The work includes that, and another search could end elsewhere."]}, "run_times": ["structure search with the learned potential PET-MAD and D3 (112 atoms): 196 s on 16 vCPUs (AMD EPYC).", "r²SCAN+rVV10 potentials and edges of a bulk crystal in our DFT code (6 atoms): 3 s on 16 vCPUs (AMD EPYC).", "HSE06 band edges of a bulk crystal in our DFT code (6 atoms): 5 s on 16 vCPUs (Intel Xeon).", "r²SCAN+rVV10 relaxation of a slab in our DFT code, 3 runs (40 to 112 atoms): 52 to 451 s each on 16 vCPUs (AMD EPYC).", "r²SCAN+rVV10 single point of a slab in our DFT code, 3 runs (40 to 112 atoms): 24 to 144 s each on 16 vCPUs (AMD EPYC)."]}